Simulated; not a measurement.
{"property": "local vibrational modes of a defect", "host": "monoclinic ZrO₂", "formula": "ZrO2", "defect": "Mg on a site of Zr paired with an interstitial H", "symbol": "Mg_Zr–H_i", "charge": "-1", "space_group_of_the_host": "P2_1/c", "series": ["Local modes of an interstitial H paired with another defect, in monoclinic ZrO₂", "Local modes of Mg_Zr–H_i in monoclinic ZrO₂, by charge", "Local modes of Mg_Zr–H_i(-1) across hosts"], "method": "Every value is calculated by DFT, and not measured, in the plane-wave PAW program VASP 6.6.1, and is in the meta-GGA r²SCAN unless it's under another method's name. The cell has 72 sites, on the lattice of r²SCAN in our DFT code, with one mean-value k-point, a cutoff of 500 eV and the PAW files H_GW, Mg, O_GW_new and Zr_sv_GW. Its charge has a uniform background, and its forces no correction for that. Each run began with a rough one in PBEsol, from neutral atoms, whose mismatch in charge can set off a BRMIX warning there. The form and spin that it starts from were the lowest at this charge in HSE06, in a search of many sites, shapes and spins in our DFT code, on an earlier build, in which this charge is stable for some Fermi levels. That leaves out states whose carrier spreads into the host's bands. Such a search misses a lower form in about 4% of cases. r²SCAN relaxed that start, and moved the light atom (H#1) by ±0.02 Å along three axes. The other force constants began as the perfect supercell's in r²SCAN, with guessed springs for new bonds. Those that a local mode needs were then calculated, by further moves along it, until at least 95% of it lay along calculated moves. That analysis is by our own code. To compare methods, the screened hybrid HSE06 and the GGAs PBEsol and RPBE were each set to relax the defect in that cell, and to move it there along the highest of those modes, up to three (only the highest of a degenerate set), allowing for a small change in their shape. All keep that one lattice. Each method's own would change its values. A stretch's anharmonic levels solve Schrödinger's equation on r²SCAN's curve along that mode alone. That leaves out its coupling to bends, rotation and the neighbours' own motion, which matters most for H between two atoms or in a strong hydrogen bond. There is no dispersion term, spin–orbit coupling, temperature or zero-point expansion of the lattice.", "lab_check": "For modes of H, r²SCAN passed a check against 43 measured lines, mostly stretches, in Si, Ge, III–V and II–VI compounds and oxides. Taking the anharmonic fundamental where one is given, it was 3.3% off on average and 12% at worst, and its changes between defects in one host were 15% off, with the right sign in all 61 that were over 3%. Ten of those stretches have only a harmonic value, which was 5% too high on average. With the same anharmonic shifts, HSE06 was about 4% off (mostly too high), PBEsol 6% (mostly too low) and RPBE 3%. Over both H and heavier atoms, 45 isotope shifts were 4.6% off. Most of the measured lines were read in abstracts, reviews and tables, and no mode in a gap of the host's bands was among them.", "known_error": "In 95 defects in oxides, nitrides and other crystals with wide gaps, a cell of about twice this size changed local modes by 0.5% on average and 2.6% at most, but for one that relaxed otherwise. A 2×2×2 k-mesh changed those of about 120 defects by 0.2% on average and 3% at most. Harder PAW files at 950 eV changed 115 defects' modes by 0.5% on average and 7% at most. Moving every atom changed three defects' by at most 0.2%. A mode near a band's edge can count as local in one cell and not in another, and one can be missed if it's weakly localised, above all in a gap, or if it lies mostly on a displaced neighbour. Under 1,000 cm⁻¹ HSE06's values, which come from its forces, are now and then rough. ", "definitions": "A local mode here lies outside the perfect crystal's phonon bands (over 1% above their top, or in a gap and 2.5% clear of them), and has at least 30% of its kinetic energy on the light atoms and their neighbours. The defect's other atoms may have modes of their own, which are given apart, and only where they were calculated and lie over 2% above the bands. The point group is that of the atoms within about 3 Å of the defect, to 0.05 Å. Modes that it makes degenerate are given as one, at their mean, since the cell's shape and its k-points can split them, and can lower the point group too. Wavenumbers are harmonic unless they're called anharmonic, and are for each element's commonest isotope. Whether a mode shows in infrared absorption or Raman scattering isn't calculated. A light atom's force constants and own wavenumbers are with every other atom held, along its three principal axes, and aren't lines of a spectrum. Its quartiles are those of the wavenumbers among which its kinetic energy along that axis is shared once all atoms move. Inside the host's bands these are rough, since they rest mostly on the perfect crystal's force constants, and are no sharp lines. A small v is a vacancy.", "structure_in_r²SCAN": {"shape": "One H lies between the sites, with 1 O at 0.99 Å. One Mg lies on a 7-fold site of Zr, with 7 O at 2.08 to 2.54 Å and 1 H at 2.11 Å. Those two atoms are 2.11 Å apart.", "point_group": "C1", "atoms_Å": {"H#1": "0.000 0.000 0.000", "O#2": "-0.457 -0.876 -0.048", "Mg#3": "-1.821 0.661 0.842", "Zr#4": "1.264 -2.167 0.229", "O#5": "0.072 1.514 0.881"}, "largest_force_left_eV/Å": 0.007}, "electrons_in_r²SCAN": {"net_spin_μB": 0, "least_gap_within_one_spin_at_the_k_point_eV": 4.36, "energies_of_other_net_spins_above_it_unrelaxed_eV": {"2 μB": 4.37}}, "top_of_the_host's_phonon_bands_in_r²SCAN": "806 cm⁻¹, from the force constants of a perfect cell of 144 sites. Those lack the long-range field of the longest longitudinal optical waves, which may lie higher, or in a gap. Without that field a gap among the optical bands can also close, and a mode in it then isn't listed.", "local_modes": [{"r²SCAN_wavenumber_cm⁻¹": 3249, "degeneracy": 1, "lies": "303% above the host's phonon bands", "motion": "It mainly stretches O#2–H#1.", "shares_of_its_kinetic_energy": {"H#1": 0.94, "O#2": 0.06}, "moves_for_a_longest_of_1": {"H#1": "0.49 0.87 0.00", "O#2": "-0.03 -0.06 0.00"}, "changes_of_bonds_with_those_moves": {"H#1–O#2": 1.06, "H#1–Mg#3": 0.15, "H#1–Zr#4": 0.5}, "isotopes_in_r²SCAN": [{"change": "D in place of H at H#1", "wavenumber_cm⁻¹": 2368, "shift_cm⁻¹": -881.2, "ratio_of_H's_to_D's": 1.372}, {"change": "¹⁸O in place of ¹⁶O at O#2", "wavenumber_cm⁻¹": 3238, "shift_cm⁻¹": -10.9}], "anharmonic_in_r²SCAN": {"fundamental_cm⁻¹": "not given, as the stretch pulls on the neighbours too hard for one coordinate to describe it, which makes its harmonic value rough too", "change_in_O#2–H#1_in_Å_and_energy_in_eV": ["-0.266 2.877", "-0.133 0.471", "0.000 0.000", "0.133 0.231", "0.266 0.655", "0.399 1.054", "0.532 1.351"]}, "by_method_cm⁻¹": {"r²SCAN": 3249, "HSE06": 3403, "PBEsol": 2921, "RPBE": 3117}, "methods'_range_as_%_of_their_mean": 15.2}, {"r²SCAN_wavenumber_cm⁻¹": 1122, "degeneracy": 1, "lies": "39% above the host's phonon bands", "motion": "H#1 moves across its bond to O#2: a bend, or wag.", "shares_of_its_kinetic_energy": {"H#1": 0.96}, "moves_for_a_longest_of_1": {"H#1": "0.87 -0.49 -0.05"}, "changes_of_bonds_with_those_moves": {"H#1–Mg#3": 0.94, "H#1–Zr#4": -0.86}, "isotopes_in_r²SCAN": [{"change": "D in place of H at H#1", "wavenumber_cm⁻¹": 815, "shift_cm⁻¹": -307.0, "ratio_of_H's_to_D's": 1.377}], "by_method_cm⁻¹": {"r²SCAN": 1122, "HSE06": 1115, "PBEsol": 1146, "RPBE": 1133}, "methods'_range_as_%_of_their_mean": 2.7}], "light_atoms_in_r²SCAN": [{"atom": "H#1", "neighbours_Å": {"O#2": 0.989, "Mg#3": 2.112, "Zr#4": 2.519}, "nearest_N_O_or_F_that_it_faces": "O#5, at 1.75 Å from it and 2.62 Å from O#2, with an angle of 144° at the H", "principal_axes": [{"axis": "-0.49 -0.87 0.00", "force_constant_eV/Å²": 36.8, "own_wavenumber_cm⁻¹": 3150, "quartiles_cm⁻¹": [3250, 3250, 3250]}, {"axis": "-0.87 0.49 0.04", "force_constant_eV/Å²": 4.51, "own_wavenumber_cm⁻¹": 1104, "quartiles_cm⁻¹": [1120, 1120, 1120]}, {"axis": "0.04 -0.02 1.00", "force_constant_eV/Å²": 1.89, "own_wavenumber_cm⁻¹": 714, "quartiles_cm⁻¹": [650, 770, 810]}], "harmonic_zero_point_energy_saved_by_D_meV": 88}], "bonds_by_method_Å": {"H#1–O#2": {"r²SCAN": 0.989, "HSE06": 0.981, "PBEsol": 1.015, "RPBE": 0.999}, "H#1···O#5": {"r²SCAN": 1.753, "HSE06": 1.794, "PBEsol": 1.67, "RPBE": 1.717}}, "host_crystal": {"primitive_cell_Å": ["5.1534 0.0000 -0.0098", "0.0000 5.2249 0.0000", "-0.8617 0.0000 5.2606"], "supercell_matrices": {"72 sites": [[-1, 1, 1], [-1, -1, 1], [1, 0, 2]]}}, "run_times": ["r²SCAN relaxation, force constants and local modes, in VASP, in the small cell (73 atoms): 3,293 s on 16 vCPUs (AMD EPYC).", "HSE06 relaxation and displacements, in VASP, in the small cell (73 atoms): 2,624 s on 32 vCPUs (AMD EPYC).", "PBEsol relaxation and displacements, in VASP, in the small cell (73 atoms): 366 s on 16 vCPUs (AMD EPYC).", "RPBE relaxation and displacements, in VASP, in the small cell (73 atoms): 588 s on 16 vCPUs (AMD EPYC).", "r²SCAN single point at another spin, in VASP, in the small cell (73 atoms): 208 s on 16 vCPUs (Intel Xeon)."]}